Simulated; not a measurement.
{"property": "local vibrational modes of a defect", "host": "α-quartz SiO₂", "formula": "SiO2", "defect": "Zr on a site of Si paired with an interstitial H", "symbol": "Zr_Si–H_i", "charge": "-1", "space_group_of_the_host": "P3_221", "series": ["Local modes of an interstitial H paired with another defect, in α-quartz SiO₂", "Local modes of Zr_Si–H_i in α-quartz SiO₂, by charge", "Local modes of Zr_Si–H_i(-1) across hosts"], "method": "Every value is calculated by DFT, and not measured, in the plane-wave PAW program VASP 6.6.1, and is in the meta-GGA r²SCAN unless it's under another method's name. The cell has 144 sites, on the lattice of r²SCAN in our DFT code, with one mean-value k-point, a cutoff of 500 eV and the PAW files H_GW, O_GW_new, Si and Zr_sv_GW. Its charge has a uniform background, and its forces no correction for that. Each run began with a rough one in PBEsol, from neutral atoms, whose mismatch in charge can set off a BRMIX warning there. The form and spin that it starts from were the lowest at this charge in HSE06, in a search of many sites, shapes and spins in our DFT code, on an earlier build, in which this charge is stable for some Fermi levels. That leaves out states whose carrier spreads into the host's bands. Such a search misses a lower form in about 4% of cases. r²SCAN relaxed that start, and moved the light atom (H#1) by ±0.02 Å along three axes. The other force constants began as the perfect supercell's in r²SCAN, with guessed springs for new bonds. Those that a local mode needs were then calculated, by further moves along it, until at least 95% of it lay along calculated moves. That analysis is by our own code. To compare methods, r²SCAN, the screened hybrid HSE06 and the GGAs PBEsol and RPBE were each set to relax the defect in a cell of 72 sites with one k-point, and to move it there along the highest of those modes, up to three (only the highest of a degenerate set), allowing for a small change in their shape. All keep that one lattice. Each method's own would change its values. There is no dispersion term, spin–orbit coupling, temperature or zero-point expansion of the lattice.", "lab_check": "For modes of H, r²SCAN passed a check against 43 measured lines, mostly stretches, in Si, Ge, III–V and II–VI compounds and oxides. Taking the anharmonic fundamental where one is given, it was 3.3% off on average and 12% at worst, and its changes between defects in one host were 15% off, with the right sign in all 61 that were over 3%. Ten of those stretches have only a harmonic value, which was 5% too high on average. With the same anharmonic shifts, HSE06 was about 4% off (mostly too high), PBEsol 6% (mostly too low) and RPBE 3%. Over both H and heavier atoms, 45 isotope shifts were 4.6% off. Most of the measured lines were read in abstracts, reviews and tables, and no mode in a gap of the host's bands was among them.", "known_error": "Most defects' modes in such crystals differ by under 3% between this cell and a smaller one. But among those for which the smaller was given up, as here, they differed by up to 15%, and no cell larger than this one was tried. Harder PAW files at 950 eV changed 115 defects' modes by 0.5% on average and 7% at most. Moving every atom changed three defects' by at most 0.2%. A mode near a band's edge can count as local in one cell and not in another, and one can be missed if it's weakly localised, above all in a gap, or if it lies mostly on a displaced neighbour. Under 1,000 cm⁻¹ HSE06's values, which come from its forces, are now and then rough. ", "definitions": "A local mode here lies outside the perfect crystal's phonon bands (over 1% above their top, or in a gap and 2.5% clear of them), and has at least 30% of its kinetic energy on the light atoms and their neighbours. The defect's other atoms may have modes of their own, which are given apart, and only where they were calculated and lie over 2% above the bands. The point group is that of the atoms within about 3 Å of the defect, to 0.05 Å. Modes that it makes degenerate are given as one, at their mean, since the cell's shape and its k-points can split them, and can lower the point group too. Wavenumbers are harmonic unless they're called anharmonic, and are for each element's commonest isotope. Whether a mode shows in infrared absorption or Raman scattering isn't calculated. A light atom's force constants and own wavenumbers are with every other atom held, along its three principal axes, and aren't lines of a spectrum. Its quartiles are those of the wavenumbers among which its kinetic energy along that axis is shared once all atoms move. Inside the host's bands these are rough, since they rest mostly on the perfect crystal's force constants, and are no sharp lines. A small v is a vacancy.", "notes": ["A smaller cell, of 72 sites, was tried first and given up. A light atom's bond came out 1.4% off the search's."], "structure_in_r²SCAN": {"shape": "One Zr lies on a 4-fold site of Si, with 1 H at 1.93 Å and 4 O at 1.96 to 2.01 Å. One H lies between the sites, with 1 Si at 1.75 Å and 1 Zr at 1.93 Å. Those two atoms are 1.93 Å apart.", "point_group": "C1", "atoms_Å": {"H#1": "0.000 0.000 0.000", "Si#2": "1.525 -0.019 0.859", "Zr#3": "-0.019 1.768 -0.765", "O#4": "1.785 -1.160 -0.310", "O#5": "-1.362 0.759 -1.861", "O#6": "1.487 1.580 0.536", "O#7": "-1.149 3.203 -0.046"}, "largest_force_left_eV/Å": 0.007}, "electrons_in_r²SCAN": {"net_spin_μB": 0, "least_gap_within_one_spin_at_the_k_point_eV": 4.98, "energies_of_other_net_spins_above_it_unrelaxed_with_72_sites_and_one_k_point_eV": {"2 μB": 5.4}}, "top_of_the_host's_phonon_bands_in_r²SCAN": "1226 cm⁻¹, from the force constants of a perfect cell of 144 sites. Those lack the long-range field of the longest longitudinal optical waves, which may lie higher, or in a gap. Without that field a gap among the optical bands can also close, and a mode in it then isn't listed.", "local_modes": [{"r²SCAN_wavenumber_cm⁻¹": 1627, "degeneracy": 1, "lies": "33% above the host's phonon bands", "motion": "It mainly stretches Zr#3–H#1.", "shares_of_its_kinetic_energy": {"H#1": 0.96}, "moves_for_a_longest_of_1": {"H#1": "0.18 -0.90 0.39"}, "changes_of_bonds_with_those_moves": {"H#1–Si#2": -0.35, "H#1–Zr#3": 0.99, "H#1–O#4": -0.61}, "direction_of_H#1's_move": "67° from the c axis", "isotopes_in_r²SCAN": [{"change": "D in place of H at H#1", "no_value": "It then mixes with other modes, or no longer counts as local."}], "by_method_with_72_sites_and_one_k_point_cm⁻¹": {"r²SCAN": 1607, "HSE06": 1609, "PBEsol": 1580, "RPBE": 1612}, "methods'_range_as_%_of_their_mean": 2.0}, {"r²SCAN_wavenumber_cm⁻¹": 1386, "degeneracy": 1, "lies": "13% above the host's phonon bands", "shares_of_its_kinetic_energy": {"H#1": 0.92, "O#4": 0.03, "O#6": 0.02}, "moves_for_a_longest_of_1": {"H#1": "-0.89 -0.35 -0.30"}, "changes_of_bonds_with_those_moves": {"H#1–Si#2": 0.92, "H#1–Zr#3": 0.19, "H#1–O#4": 0.55}, "direction_of_H#1's_move": "73° from the c axis", "isotopes_in_r²SCAN": [{"change": "D in place of H at H#1", "no_value": "It then mixes with other modes, or no longer counts as local."}], "by_method_with_72_sites_and_one_k_point_cm⁻¹": {"r²SCAN": 1424, "HSE06": 1420, "PBEsol": 1437, "RPBE": 1472}, "methods'_range_as_%_of_their_mean": 3.6}, {"r²SCAN_wavenumber_cm⁻¹": 989, "degeneracy": 1, "lies": "in the gap between the host's phonon bands, from 861 to 1062 cm⁻¹", "shares_of_its_kinetic_energy": {"H#1": 0.59, "O#7": 0.09, "O#4": 0.06, "Si#2": 0.03}, "moves_for_a_longest_of_1": {"H#1": "-0.47 0.31 0.83", "O#4": "-0.01 0.05 0.06", "O#7": "0.00 -0.07 -0.06"}, "changes_of_bonds_with_those_moves": {"H#1–O#4": 0.63}, "direction_of_H#1's_move": "34° from the c axis", "isotopes_in_r²SCAN": [{"change": "D in place of H at H#1", "no_value": "It then mixes with other modes, or no longer counts as local."}], "by_method_with_72_sites_and_one_k_point_cm⁻¹": {"r²SCAN": 993, "HSE06": 982, "PBEsol": 951, "RPBE": 972}, "methods'_range_as_%_of_their_mean": 4.3}, {"r²SCAN_wavenumber_cm⁻¹": 905, "degeneracy": 1, "lies": "in the gap between the host's phonon bands, from 861 to 1062 cm⁻¹, but so near them that the longest longitudinal optical waves, which the cell lacks, may reach it", "motion": "It's mostly a motion of other atoms, with under a tenth of its kinetic energy on H#1.", "shares_of_its_kinetic_energy": {"O#6": 0.43, "Si#2": 0.41}, "moves_for_a_longest_of_1": {"H#1": "-0.51 0.02 -0.36", "Si#2": "-0.05 0.72 -0.19", "O#4": "-0.08 0.03 0.02", "O#5": "-0.04 0.05 0.08", "O#6": "0.01 -0.98 0.20"}, "changes_of_bonds_with_those_moves": {"H#1–Si#2": 0.48, "H#1–Zr#3": -0.16, "H#1–O#4": 0.3}}], "light_atoms_in_r²SCAN": [{"atom": "H#1", "neighbours_Å": {"Si#2": 1.75, "Zr#3": 1.926, "O#4": 2.151}, "principal_axes": [{"axis": "0.14 -0.91 0.38", "force_constant_eV/Å²": 9.53, "own_wavenumber_cm⁻¹": 1604, "quartiles_cm⁻¹": [1630, 1630, 1630]}, {"axis": "0.90 0.28 0.34", "force_constant_eV/Å²": 6.79, "own_wavenumber_cm⁻¹": 1354, "quartiles_cm⁻¹": [1390, 1390, 1390]}, {"axis": "-0.41 0.29 0.86", "force_constant_eV/Å²": 3.65, "own_wavenumber_cm⁻¹": 993, "quartiles_cm⁻¹": [990, 990, 1040]}], "harmonic_zero_point_energy_saved_by_D_meV": 71}], "bonds_by_method_with_72_sites_and_one_k_point_Å": {"H#1–Si#2": {"r²SCAN": 1.723, "HSE06": 1.727, "PBEsol": 1.705, "RPBE": 1.685}}, "host_crystal": {"primitive_cell_Å": ["4.9192 0.0000 0.0000", "-2.4596 4.2602 0.0000", "0.0000 0.0000 5.4160"], "supercell_matrices": {"144 sites": [[-2, 1, 0], [-2, -3, 0], [2, 1, 2]], "72 sites": [[-1, -2, -1], [1, 2, -1], [2, 0, -1]]}}, "run_times": ["r²SCAN relaxation, force constants and local modes, in VASP, in the small cell (73 atoms): 2,503 s on 16 vCPUs (AMD EPYC).", "r²SCAN relaxation, force constants and local modes, in VASP, in the main cell (145 atoms): 5,715 s on 16 vCPUs (AMD EPYC).", "r²SCAN relaxation and displacements, in VASP, in the small cell (73 atoms): 1,307 s on 16 vCPUs (AMD EPYC).", "HSE06 relaxation and displacements, in VASP, in the small cell (73 atoms): 3,956 s on 16 vCPUs (AMD EPYC).", "PBEsol relaxation and displacements, in VASP, in the small cell (73 atoms): 516 s on 16 vCPUs (AMD EPYC).", "RPBE relaxation and displacements, in VASP, in the small cell (73 atoms): 422 s on 16 vCPUs (AMD EPYC).", "r²SCAN single point at another spin, in VASP, in the small cell (73 atoms): 158 s on 16 vCPUs (AMD EPYC)."]}